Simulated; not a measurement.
{"material": "amorphous Si₁₇S₈₃", "family": "chalcogenide glasses", "design": {"Ge": 0, "As": 0, "Sb": 0, "Si": 17, "Ga": 0, "chalcogens": {"S": 100}}, "nominal_atomic_percent": {"Si": 17, "S": 83.0}, "method": "One small cell of this glass, which a learned potential quenched from the melt. r²SCAN-D3 in the DFT code relaxed the atoms without spin, in a cell whose volume the potential had set, and HSE06 was run on the result. A gap lies between a cell's highest filled and lowest empty levels at Γ. The gap without tail states leaves about four orbitals per hundred atoms out of each band. The formation energy is from the elements' crystals, with no correction. The quench is many orders of magnitude faster than any real melt's, and the glass has no hydrogen or pores, so a deposited film may be denser or lighter. This composition may crystallise or unmix when it is really melted. In tests r²SCAN-D3 lowered the potential's resting cells by 20 to 75 meV/atom, so the potential's structures are approximate.", "check_against_measurements": "None of these values has been checked against measurements.", "atoms_in_the_cell": {"S": 67, "Si": 14}, "shows_crystalline_order": false, "formation_energy_ev_per_atom": -0.294, "r2scan_gap_ev": 2.142, "r2scan_gap_without_tail_states_ev": 2.67, "hse06_gap_ev": 2.969, "hse06_gap_without_tail_states_ev": 3.496, "relaxation": {"converged": true, "steps": 53, "energy_change_ev": -3.784, "largest_force_left_ev_per_angstrom": 0.042}, "structure_from_the_learned_potential": {"cubic_cell_side_angstrom": 13.357, "positions_angstrom": {"S": [[10.692, 10.144, 13.027], [9.464, 3.748, 9.035], [6.614, 1.297, 9.799], [8.565, 11.996, 11.293], [9.864, 5.16, 2.156], [9.659, 6.068, 3.987], [6.545, 8.42, 5.807], [3.095, 8.415, 6.097], [8.175, 1.854, 3.221], [1.607, 0.29, 5.66], [8.7, 10.286, 12.476], [5.862, 8.162, 11.688], [4.591, 6.042, 4.043], [5.555, 4.704, 11.656], [7.135, 12.652, 1.143], [10.045, 8.269, 7.214], [0.838, 3.12, 4.301], [1.481, 1.147, 0.493], [0.616, 8.985, 1.563], [1.444, 4.057, 2.542], [11.821, 8.385, 6.256], [1.137, 7.601, 2.983], [3.058, 4.797, 6.937], [6.66, 6.517, 1.226], [4.709, 1.388, 8.898], [2.515, 11.873, 2.713], [12.963, 10.842, 9.183], [9.171, 1.661, 12.894], [0.878, 2.308, 8.336], [4.149, 8.159, 10.528], [1.189, 7.218, 8.678], [10.38, 0.531, 0.804], [13.303, 5.715, 0.05], [10.829, 8.108, 0.181], [0.757, 3.737, 9.822], [0.398, 8.524, 11.576], [8.116, 1.213, 5.206], [2.678, 4.327, 10.333], [0.53, 10.467, 5.265], [13.332, 12.502, 8.01], [4.629, 9.045, 2.876], [8.027, 5.129, 9.566], [4.849, 10.857, 7.499], [12.792, 12.875, 2.868], [0.487, 11.498, 13.112], [11.176, 4.286, 6.285], [2.252, 13.278, 10.608], [5.029, 4.194, 7.285], [10.889, 10.732, 9.111], [3.494, 6.567, 0.559], [0.157, 6.808, 10.426], [4.665, 6.906, 8.968], [10.999, 4.872, 8.253], [9.332, 4.639, 5.411], [8.226, 11.379, 6.719], [2.392, 1.754, 4.434], [3.333, 10.478, 6.137], [9.583, 12.023, 3.545], [6.142, 11.694, 4.266], [12.727, 6.678, 3.464], [11.813, 10.178, 5.176], [11.378, 3.759, 2.331], [4.984, 2.161, 7.048], [5.97, 0.955, 11.753], [12.521, 0.774, 11.117], [7.626, 4.688, 11.549], [10.49, 8.722, 9.174]], "Si": [[7.714, 0.1, 12.64], [4.818, 7.031, 2.176], [6.387, 10.549, 6.054], [13.002, 5.108, 2.055], [0.837, 0.008, 12.183], [5.364, 6.452, 12.895], [8.822, 0.074, 2.184], [4.713, 8.045, 4.756], [0.99, 12.235, 4.163], [0.544, 0.55, 9.511], [2.828, 5.825, 8.799], [1.01, 12.666, 1.448], [8.028, 12.452, 4.918], [12.962, 7.799, 0.078]]}}, "structure_relaxed_by_dft": {"cubic_cell_side_angstrom": 13.357, "positions_angstrom": {"S": [[10.333, 9.735, 0.877], [10.183, 3.989, 9.963], [6.259, 13.273, 9.715], [9.337, 11.559, 11.52], [9.809, 4.837, 2.706], [9.735, 5.917, 4.44], [6.508, 9.039, 5.817], [3.122, 8.278, 6.329], [6.789, 1.754, 2.656], [1.984, 0.386, 5.458], [8.761, 10.336, 13.141], [6.123, 8.033, 11.901], [5.139, 6.196, 4.392], [6.778, 4.572, 12.609], [6.842, 13.296, 13.296], [10.02, 9.034, 6.305], [2.03, 3.588, 4.317], [0.572, 1.645, 13.24], [0.407, 8.819, 1.686], [1.531, 3.677, 2.267], [11.032, 9.124, 4.494], [1.313, 7.415, 2.896], [3.173, 4.662, 7.141], [7.178, 7.182, 1.671], [4.79, 1.283, 9.603], [2.32, 12.64, 2.071], [0.152, 10.505, 8.736], [9.808, 1.638, 12.812], [0.877, 2.136, 8.145], [4.368, 7.717, 10.903], [1.437, 6.967, 8.888], [10.016, 0.559, 1.222], [13.033, 5.426, 0.254], [10.78, 7.78, 0.224], [0.615, 3.453, 9.731], [0.629, 8.169, 11.771], [7.461, 1.619, 4.629], [2.469, 3.924, 10.539], [0.458, 10.821, 4.568], [0.091, 12.234, 7.579], [4.397, 9.055, 3.008], [9.112, 5.792, 10.491], [4.519, 11.001, 7.875], [12.774, 0.402, 3.007], [13.001, 11.9, 13.236], [9.662, 3.47, 6.687], [1.794, 13.057, 10.604], [5.036, 3.713, 7.279], [11.61, 9.864, 9.095], [4.146, 6.197, 0.883], [0.03, 6.72, 10.344], [4.909, 6.303, 9.439], [10.932, 4.298, 8.13], [8.544, 4.956, 5.829], [7.789, 12.077, 6.588], [3.1, 1.904, 4.525], [3.048, 10.336, 6.563], [8.276, 11.98, 3.083], [5.172, 12.192, 4.633], [13.133, 6.342, 3.778], [11.724, 10.977, 4.128], [11.429, 3.528, 2.843], [4.686, 1.737, 7.548], [8.047, 0.963, 10.064], [12.003, 0.511, 10.385], [8.722, 5.356, 12.406], [11.213, 8.304, 7.81]], "Si": [[8.523, 0.141, 11.978], [5.197, 7.144, 2.478], [5.933, 11.052, 6.266], [13.067, 4.799, 2.308], [0.116, 0.087, 11.855], [6.071, 6.446, 13.355], [7.975, 0.233, 1.724], [4.75, 8.219, 4.942], [1.093, 12.723, 3.81], [0.372, 0.303, 9.145], [2.989, 5.444, 9.128], [0.489, 13.344, 1.213], [7.191, 12.867, 4.706], [12.91, 7.562, 0.155]]}}, "run_times": ["a learned potential's quench at 0.5 K/ps in LAMMPS, 4 melts to a run, 4 runs (400 atoms): 4,321 to 4,569 s each on 4 vCPUs (Intel Xeon).", "a learned potential's quench of 6 small cells in LAMMPS (81 atoms): 223 s on 4 vCPUs (AMD EPYC).", "r²SCAN-D3 relaxation, 6 runs (78 to 82 atoms): 83 to 1,054 s each on 16 vCPUs (AMD EPYC, Intel Xeon).", "r²SCAN-D3 single point, 6 runs (78 to 82 atoms): 5 to 13 s each on 16 vCPUs (AMD EPYC, Intel Xeon).", "HSE06 single point, 5 runs (78 to 82 atoms): 12 to 29 s each on 16 vCPUs (AMD EPYC, Intel Xeon).", "HSE06 single point (81 atoms): 144 s on 16 vCPUs (AMD EPYC)."]}